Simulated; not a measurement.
{"property": "local vibrational modes of a defect", "host": "4H-SiC", "formula": "SiC", "defect": "Mg on a site of Si paired with an interstitial F", "symbol": "Mg_Si–F_i", "charge": "+1", "space_group_of_the_host": "P6_3mc", "series": ["Local modes of Mg on a site of Si paired with another defect, in 4H-SiC", "Local modes of Mg_Si–F_i in 4H-SiC, by charge", "Local modes of Mg_Si–F_i(+1) across hosts"], "method": "Every value is calculated by DFT, and not measured, in the plane-wave PAW program VASP 6.6.1, and is in the meta-GGA r²SCAN unless it's under another method's name. The cell has 96 sites, on the lattice of r²SCAN in our DFT code, with one mean-value k-point, a cutoff of 500 eV and the PAW files C_GW_new, F_GW_new, Mg and Si. Its charge has a uniform background, and its forces no correction for that. Each run began with a rough one in PBEsol, from neutral atoms, whose mismatch in charge can set off a BRMIX warning there. The form and spin that it starts from were the lowest at this charge in HSE06, in a search of many sites, shapes and spins in our DFT code, on an earlier build, in which this charge is stable for some Fermi levels. That leaves out states whose carrier spreads into the host's bands. Such a search misses a lower form in about 4% of cases. r²SCAN relaxed that start, and moved each light atom (F#2 and Mg#1) by ±0.02 Å along three axes. The other force constants began as the perfect supercell's in r²SCAN, with guessed springs for new bonds. Those that a local mode needs were then calculated, by further moves along it, until at least 95% of it lay along calculated moves. That analysis is by our own code. To compare methods, the screened hybrid HSE06 and the GGAs PBEsol and RPBE were each set to relax the defect in that cell, and to move it there along the highest of those modes, up to three (only the highest of a degenerate set), allowing for a small change in their shape. All keep that one lattice. Each method's own would change its values. There is no dispersion term, spin–orbit coupling, temperature or zero-point expansion of the lattice.", "lab_check": "For modes of heavier atoms, r²SCAN passed a check against 45 measured lines in semiconductors, with none in an oxide. It found no mode for one. Its harmonic values of the rest were 2.0% off on average and 9% at worst, and its changes between defects in one host were 8% off, with the right sign in 269 of the 270 that were over 3%. HSE06 was about 2% off, and PBEsol and RPBE 3 to 4% too low. Over both H and heavier atoms, 45 isotope shifts were 4.6% off. Most of the measured lines were read in abstracts, reviews and tables, and no mode in a gap of the host's bands was among them.", "known_error": "In 95 defects in oxides, nitrides and other crystals with wide gaps, a cell of about twice this size changed local modes by 0.5% on average and 2.6% at most, but for one that relaxed otherwise. A 2×2×2 k-mesh changed those of about 120 defects by 0.2% on average and 3% at most. Harder PAW files at 950 eV changed 115 defects' modes by 0.5% on average and 7% at most. Moving every atom changed three defects' by at most 0.2%. A mode near a band's edge can count as local in one cell and not in another, and one can be missed if it's weakly localised, above all in a gap, or if it lies mostly on a displaced neighbour. Under 1,000 cm⁻¹ HSE06's values, which come from its forces, are now and then rough. ", "definitions": "A local mode here lies outside the perfect crystal's phonon bands (over 1% above their top, or in a gap and 2.5% clear of them), and has at least 30% of its kinetic energy on the light atoms and their neighbours. The defect's other atoms may have modes of their own, which are given apart, and only where they were calculated and lie over 2% above the bands. The point group is that of the atoms within about 3 Å of the defect, to 0.05 Å. Modes that it makes degenerate are given as one, at their mean, since the cell's shape and its k-points can split them, and can lower the point group too. Wavenumbers are harmonic unless they're called anharmonic, and are for each element's commonest isotope. Whether a mode shows in infrared absorption or Raman scattering isn't calculated. A light atom's force constants and own wavenumbers are with every other atom held, along its three principal axes, and aren't lines of a spectrum. Its quartiles are those of the wavenumbers among which its kinetic energy along that axis is shared once all atoms move. Inside the host's bands these are rough, since they rest mostly on the perfect crystal's force constants, and are no sharp lines. A small v is a vacancy.", "notes": ["In the search another spin lay within about 0.1 eV, so its spin is undecided."], "structure_in_r²SCAN": {"shape": "One Mg lies 0.87 Å from a 4-fold site of Si, with 1 F at 1.77 Å, 4 C at 2.02 to 2.23 Å and 3 Si at 2.54 to 2.58 Å. One F lies 0.94 Å from a 4-fold site of Si, with 1 C at 1.46 Å and 1 Mg at 1.77 Å. Those two atoms are 1.77 Å apart.", "point_group": "C1, but within 0.15 Å of Cs", "atoms_Å": {"Mg#1": "0.000 0.000 0.000", "F#2": "-0.059 0.416 1.723", "C#3": "-0.013 0.042 3.135", "C#4": "-0.008 -2.018 0.144", "C#5": "1.817 1.062 0.102", "C#6": "-1.839 1.065 0.098", "C#7": "-0.005 0.006 -2.228", "Si#8": "-0.007 -1.888 -1.695", "Si#9": "1.630 0.950 -1.743", "Si#10": "-1.639 0.947 -1.750"}, "largest_force_left_eV/Å": 0.01}, "electrons_in_r²SCAN": {"net_spin_μB": 2, "moments_in_the_atoms'_spheres_μB": {"Mg#1": 0.05, "C#4": 0.13, "C#5": 0.32, "C#6": 0.36}, "least_gap_within_one_spin_at_the_k_point_eV": 0.82, "energies_of_other_net_spins_above_it_unrelaxed_eV": {"0 μB, with every electron paired (opposed spins weren't tried, and may lie lower)": 0.53, "4 μB": 3.14}}, "top_of_the_host's_phonon_bands_in_r²SCAN": "956 cm⁻¹, from the force constants of a perfect cell of 160 sites. Those lack the long-range field of the longest longitudinal optical waves, which may lie higher, or in a gap. Without that field a gap among the optical bands can also close, and a mode in it then isn't listed.", "local_modes": [{"r²SCAN_wavenumber_cm⁻¹": 699, "degeneracy": 1, "lies": "in the gap between the host's phonon bands, from 627 to 740 cm⁻¹", "motion": "It's mostly a motion of other atoms, with under a tenth of its kinetic energy on F#2 and Mg#1.", "shares_of_its_kinetic_energy": {"C#7": 0.7, "Si#10": 0.06, "Si#9": 0.05}, "moves_for_a_longest_of_1": {"C#5": "0.08 0.07 -0.01", "C#6": "0.09 -0.07 0.01", "C#7": "1.00 -0.06 0.02", "Si#8": "-0.09 0.01 0.00", "Si#9": "-0.16 -0.04 0.02", "Si#10": "-0.18 0.06 -0.02"}, "changes_of_bonds_with_those_moves": {"Mg#1–C#5": 0.12, "Mg#1–C#6": -0.13, "Mg#1–Si#9": -0.12, "Mg#1–Si#10": 0.13}, "isotopes_in_r²SCAN": [{"change": "¹³C in place of ¹²C at C#7", "wavenumber_cm⁻¹": 680, "shift_cm⁻¹": -19.1}], "by_method_cm⁻¹": {"r²SCAN": 699, "HSE06": 713, "PBEsol": 679, "RPBE": 686}, "methods'_range_as_%_of_their_mean": 5.0}, {"r²SCAN_wavenumber_cm⁻¹": 693, "degeneracy": 1, "lies": "in the gap between the host's phonon bands, from 627 to 740 cm⁻¹", "motion": "It's mostly a motion of other atoms, with under a tenth of its kinetic energy on F#2 and Mg#1.", "shares_of_its_kinetic_energy": {"C#7": 0.33, "C#4": 0.29, "Si#8": 0.09, "Mg#1": 0.04}, "moves_for_a_longest_of_1": {"Mg#1": "0.01 0.24 0.04", "F#2": "0.01 0.04 -0.06", "C#3": "0.00 0.04 -0.10", "C#4": "0.00 -0.80 -0.50", "C#5": "-0.18 -0.11 0.09", "C#6": "0.14 -0.08 0.07", "C#7": "-0.08 -0.99 0.15", "Si#8": "0.01 0.23 0.26", "Si#9": "0.06 0.11 -0.07", "Si#10": "-0.04 0.11 -0.05"}, "changes_of_bonds_with_those_moves": {"Mg#1–F#2": -0.15, "Mg#1–C#4": 1.0, "Mg#1–C#5": -0.33, "Mg#1–C#6": -0.28, "Mg#1–C#7": -0.12, "Mg#1–Si#8": -0.13}, "isotopes_in_r²SCAN": [{"change": "²⁶Mg in place of ²⁴Mg at Mg#1", "wavenumber_cm⁻¹": 692, "shift_cm⁻¹": -0.9}], "by_method_cm⁻¹": {"r²SCAN": 693, "HSE06": 700, "PBEsol": 678, "RPBE": 682}, "methods'_range_as_%_of_their_mean": 3.2}, {"r²SCAN_wavenumber_cm⁻¹": 679, "degeneracy": 1, "lies": "in the gap between the host's phonon bands, from 627 to 740 cm⁻¹", "motion": "It's mostly a motion of other atoms, with under a tenth of its kinetic energy on F#2 and Mg#1.", "shares_of_its_kinetic_energy": {"C#7": 0.41, "C#4": 0.29, "Si#8": 0.06, "Mg#1": 0.04, "Si#9": 0.02, "Si#10": 0.02}, "moves_for_a_longest_of_1": {"Mg#1": "0.00 0.23 0.03", "F#2": "0.00 0.04 -0.06", "C#3": "0.00 0.02 -0.07", "C#4": "0.00 -0.67 -0.52", "C#5": "-0.04 -0.05 0.08", "C#6": "0.03 -0.05 0.06", "C#7": "0.05 0.98 0.17", "Si#8": "0.00 -0.13 0.22", "Si#9": "-0.07 -0.14 -0.04", "Si#10": "0.05 -0.14 -0.03"}, "changes_of_bonds_with_those_moves": {"Mg#1–F#2": -0.13, "Mg#1–C#4": 0.86, "Mg#1–C#5": -0.17, "Mg#1–C#6": -0.16, "Mg#1–C#7": -0.13, "Mg#1–Si#8": 0.14, "Mg#1–Si#9": -0.13, "Mg#1–Si#10": -0.12}, "isotopes_in_r²SCAN": [{"change": "²⁶Mg in place of ²⁴Mg at Mg#1", "wavenumber_cm⁻¹": 678, "shift_cm⁻¹": -1.1}], "by_method_cm⁻¹": {"r²SCAN": 679, "HSE06": 687, "PBEsol": 656, "RPBE": 662}, "methods'_range_as_%_of_their_mean": 4.5}, {"r²SCAN_wavenumber_cm⁻¹": 668, "degeneracy": 1, "lies": "in the gap between the host's phonon bands, from 627 to 740 cm⁻¹", "shares_of_its_kinetic_energy": {"C#3": 0.29, "Mg#1": 0.23, "F#2": 0.06, "C#5": 0.06, "C#6": 0.05, "Si#8": 0.03, "Si#9": 0.02}, "moves_for_a_longest_of_1": {"Mg#1": "0.01 -0.16 -0.60", "F#2": "-0.02 0.14 0.35", "C#3": "0.00 0.00 1.00", "C#4": "0.00 -0.22 -0.08", "C#5": "0.35 0.22 -0.18", "C#6": "-0.33 0.20 -0.16", "C#7": "0.00 -0.06 0.21", "Si#8": "0.00 0.17 0.09", "Si#9": "-0.12 -0.07 0.11", "Si#10": "0.12 -0.06 0.09"}, "changes_of_bonds_with_those_moves": {"F#2–C#3": 0.67, "Mg#1–F#2": 0.99, "Mg#1–C#4": 0.1, "Mg#1–C#5": 0.51, "Mg#1–C#6": 0.49, "Mg#1–C#7": -0.82, "Mg#1–Si#8": -0.72, "Mg#1–Si#9": -0.53, "Mg#1–Si#10": -0.5}, "direction_of_Mg#1's_move": "15° from the c axis", "isotopes_in_r²SCAN": [{"change": "²⁶Mg in place of ²⁴Mg at Mg#1", "wavenumber_cm⁻¹": 662, "shift_cm⁻¹": -5.7}, {"change": "¹³C in place of ¹²C at C#3", "wavenumber_cm⁻¹": 660, "shift_cm⁻¹": -7.7}]}, {"r²SCAN_wavenumber_cm⁻¹": 644, "degeneracy": 1, "lies": "in the gap between the host's phonon bands, from 627 to 740 cm⁻¹", "motion": "It's mostly a motion of other atoms, with under a tenth of its kinetic energy on F#2 and Mg#1.", "shares_of_its_kinetic_energy": {"C#5": 0.42, "C#6": 0.25, "Si#9": 0.05, "Mg#1": 0.05, "Si#10": 0.04, "C#7": 0.03}, "moves_for_a_longest_of_1": {"Mg#1": "-0.24 0.00 0.05", "F#2": "-0.10 -0.02 -0.06", "C#3": "0.00 0.01 -0.09", "C#5": "0.77 0.46 -0.44", "C#6": "0.60 -0.35 0.34", "C#7": "-0.26 -0.02 0.06", "Si#8": "0.05 0.01 0.00", "Si#9": "-0.02 -0.04 0.23", "Si#10": "-0.01 0.04 -0.18"}, "changes_of_bonds_with_those_moves": {"Mg#1–F#2": -0.12, "Mg#1–C#5": 1.08, "Mg#1–C#6": -0.89}, "isotopes_in_r²SCAN": [{"change": "²⁶Mg in place of ²⁴Mg at Mg#1", "no_value": "It then mixes with other modes, or no longer counts as local."}]}], "light_atoms_in_r²SCAN": [{"atom": "F#2", "neighbours_Å": {"C#3": 1.461, "Mg#1": 1.774}, "angle_between_them_°": 151, "principal_axes": [{"axis": "0.00 0.00 1.00", "force_constant_eV/Å²": 40.0, "own_wavenumber_cm⁻¹": 756, "quartiles_cm⁻¹": [430, 850, 950]}, {"axis": "-0.22 0.98 0.00", "force_constant_eV/Å²": 3.35, "own_wavenumber_cm⁻¹": 219, "quartiles_cm⁻¹": [140, 140, 140]}, {"axis": "0.98 0.22 0.00", "force_constant_eV/Å²": 1.79, "own_wavenumber_cm⁻¹": 160, "quartiles_cm⁻¹": [90, 90, 90]}]}, {"atom": "Mg#1", "neighbours_Å": {"F#2": 1.774, "C#4": 2.023, "C#5": 2.107, "C#6": 2.128, "C#7": 2.228, "Si#8": 2.537, "Si#9": 2.569, "Si#10": 2.578}, "principal_axes": [{"axis": "-0.04 0.36 0.93", "force_constant_eV/Å²": 24.7, "own_wavenumber_cm⁻¹": 529, "quartiles_cm⁻¹": [310, 490, 670]}, {"axis": "0.09 0.93 -0.36", "force_constant_eV/Å²": 14.7, "own_wavenumber_cm⁻¹": 408, "quartiles_cm⁻¹": [240, 350, 490]}, {"axis": "1.00 -0.07 0.07", "force_constant_eV/Å²": 10.9, "own_wavenumber_cm⁻¹": 351, "quartiles_cm⁻¹": [230, 270, 380]}]}], "bonds_by_method_Å": {"F#2–C#3": {"r²SCAN": 1.461, "HSE06": 1.444, "PBEsol": 1.447, "RPBE": 1.462}, "Mg#1–F#2": {"r²SCAN": 1.774, "HSE06": 1.782, "PBEsol": 1.783, "RPBE": 1.788}}, "host_crystal": {"primitive_cell_Å": ["3.0779 0.0000 0.0000", "-1.5390 2.6655 0.0000", "0.0000 0.0000 10.0772"], "supercell_matrices": {"96 sites": [[4, 2, 0], [-2, 2, 0], [1, 2, 1]]}}, "run_times": ["r²SCAN relaxation, force constants and local modes, in VASP, in the small cell (97 atoms): 12,495 s on 16 vCPUs (AMD EPYC).", "HSE06 relaxation and displacements, in VASP, in the small cell (97 atoms): 6,150 s on 32 vCPUs (Intel Xeon).", "PBEsol relaxation and displacements, in VASP, in the small cell (97 atoms): 749 s on 16 vCPUs (AMD EPYC).", "RPBE relaxation and displacements, in VASP, in the small cell (97 atoms): 1,029 s on 16 vCPUs (AMD EPYC).", "r²SCAN single point at another spin, in VASP, in the small cell, 2 runs (97 atoms): 115 to 219 s each on 16 vCPUs (AMD EPYC)."]}